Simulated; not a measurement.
{"formula": "La2Te5O13", "space_group": "P-1", "property": "orbital make-up of the electronic states", "method": {"name": "r²SCAN+rVV10, with Löwdin's projections of the states", "program": "our DFT code", "known_error": "In our tests on 61 crystals, our DFT code and VASP agreed within 0.05 eV on a centre and 1 point on a share nine times in ten, but another choice of orbitals often changes a share by 10 to 60% of itself, and typically moves a centre by 0.1 eV, or by 0.3 for an early metal's d and 0.7 for a metal's p."}, "notes": ["Our DFT code projects the states on free atoms' orbitals, made orthogonal by Löwdin's method, and our own script averages over energy, so counts and shares are approximate.", "A shell's centre is the mean energy of the middle 80% of its filled states, over all its element's atoms, and its marks are the means around their 10% and 90% points. Its count includes its share of the bonds, so a formally empty shell has one too.", "What a shell has below the lowest energy that is counted, as in the 2s bands of N, O and F, is left out, so its count can be short.", "Energies are from the valence-band top, and states are counted down to −12 eV, or −17 for Te 5s. A shell may have gaps between its marks, so its centre is a mean and needn't be a level. Weight in a distant band can pull a mark far out, and the centre too.", "The shares of the highest filled and the lowest empty state are means over any states that are degenerate with them. Those within 0.3 eV can differ, since a flatter band nearby can outweigh that state.", "The rest of the states lies in shells that aren't named, such as most elements' outer s, or in no orbital, as between the atoms. Most metals' empty p shells aren't projected on, so their neighbours' counts and shares take in part of that weight.", "The d shell of La is wide enough to take in part of the neighbours' states, so its weight in the filled states can be too high.", "The f shell of La is empty in the free atom, so its count is mixed in from other states, and its weight in the filled states depends much on the projection.", "These states are calculated without spin–orbit coupling, which would split Te 5p.", "The remaining notes are on the crystal's structure and ground state.", "The gap in r²SCAN+rVV10 is typically 20 to 30% too narrow, by our tests."], "values": {"filled_shells": {"La 5d": {"electrons_per_atom": 1.1, "centre_eV": -3.04, "lower_mark_eV": -5.7, "upper_mark_eV": -1.1}, "La 4f": {"electrons_per_atom": 0.2, "centre_eV": -1.97, "lower_mark_eV": -4.7, "upper_mark_eV": -0.6}, "Te 5s": {"electrons_per_atom": 1.4, "centre_eV": -7.96, "lower_mark_eV": -10.6, "upper_mark_eV": -0.9}, "Te 5p": {"electrons_per_atom": 1.9, "centre_eV": -4.0, "lower_mark_eV": -6.2, "upper_mark_eV": -1.0}, "O 2p": {"electrons_per_atom": 4.9, "centre_eV": -2.37, "lower_mark_eV": -5.5, "upper_mark_eV": -0.8}}, "shares_within_0.3_eV_of_the_valence_band_top_percent": {"O 2p": 65, "Te 5p": 16, "Te 5s": 13, "La 5d": 2, "La 4f": 1, "the rest": 4}, "shares_within_0.3_eV_of_the_conduction_band_bottom_percent": {"Te 5p": 61, "O 2p": 16, "La 5d": 4, "La 4f": 1, "Te 5s": 1, "the rest": 16}, "shares_of_the_highest_filled_state_percent": {"O 2p": 66, "Te 5p": 15, "Te 5s": 13, "La 5d": 1, "La 4f": 1, "the rest": 4}, "shares_of_the_lowest_empty_state_percent": {"Te 5p": 62, "O 2p": 15, "La 5d": 5, "Te 5s": 1, "La 4f": 1, "the rest": 16}}, "structure": {"cell": {"a": 7.285, "b": 8.778, "c": 10.681, "alpha": 89.38, "beta": 86.69, "gamma": 74.93}, "sites": [["La", "2i", 0.0129, 0.2574, 0.2591], ["La", "2i", 0.4472, 0.4778, 0.3206], ["Te", "2i", 0.1127, 0.3489, 0.6091], ["Te", "2i", 0.1412, 0.7992, 0.1327], ["Te", "2i", 0.2959, 0.3789, 0.9798], ["Te", "2i", 0.2879, 0.8862, 0.474], ["Te", "2i", 0.4179, 0.9056, 0.8054], ["O", "2i", 0.0283, 0.0083, 0.1755], ["O", "2i", 0.0774, 0.3319, 0.0504], ["O", "2i", 0.0572, 0.2808, 0.7794], ["O", "2i", 0.0692, 0.823, 0.527], ["O", "2i", 0.1176, 0.4897, 0.394], ["O", "2i", 0.2316, 0.4895, 0.679], ["O", "2i", 0.3069, 0.7561, 0.264], ["O", "2i", 0.3096, 0.7353, 0.7941], ["O", "2i", 0.3347, 0.5072, 0.1093], ["O", "2i", 0.3305, 0.9814, 0.629], ["O", "2i", 0.35, 0.2072, 0.2719], ["O", "2i", 0.4592, 0.6861, 0.4927], ["O", "2i", 0.4799, 0.1886, 0.017]], "relaxed_in": "r²SCAN+rVV10", "starting_structure": "a guess, made by putting other elements into another crystal's structure, and relaxing or resizing it with learned potentials"}, "ground_state": {"method": "r²SCAN+rVV10", "program": "our DFT code", "energy_above_hull_meV_per_atom": 15, "magnetic_order": "none"}, "run_times": {"this_property": ["Our DFT code, r²SCAN+rVV10 single point with density of states (40 atoms, 36 k-points, 336-point k-mesh for the density of states): 3.7 min on 16 vCPUs (AMD EPYC)."]}}